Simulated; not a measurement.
{"series": "Reactions of Ti(N(CH3)2)3Cp in the gas: exchange at Ti–N(CH3)2", "what_changes": "the other molecule", "about": "These values are gathered from the members' own records, and the series may have further members that aren't given here. A pair of members is compared in the methods that have both. The methods disagree on it if two put it in opposite orders, each by more than any stated margin, and it's otherwise too close to tell if one is within that margin. Signs are counted likewise. A percentage is null where the mean size is within the margin. Agreement between methods doesn't show that they're right.", "quantities": [{"quantity": "the reaction's enthalpy at 298 K, in kJ/mol", "methods_and_checks": ["Single points in def2-TZVPD in PySCF, on ωB97X-D3(BJ) structures (or in a few cases ωB97X-V's) that the learned potential OrbMol-v2 proposed, with harmonic thermal terms. Each is one reaction of free molecules in the gas, which was listed by rule, and the pair may react faster in another way. Against measurements on small molecules, ωB97M-V missed three of our five marks. Its reaction enthalpies are off by 7 kJ/mol on average (8%) in 27 cases with no transition metal, which passed, and by 20 (24%) in 14 with one, which missed. Its 16 rates of abstraction are off threefold on average, which passed. Its 12 other rates are off twentyfold, and their changes between like cases by 106%, which missed. The worst are its only two of transition metals: Ti(NMe2)4 with NH3 is ten million times too slow, for no known reason, and Fe(CO)4 with H2, which changes spin, 20,000 times too fast. Its 20 activation energies are off by 7 kJ/mol (42%), which missed. In that order CCSD(T), which lacks that Ti case, is off by 6%, 16%, elevenfold, eightfold and 21%. Four more cases have no calculated rate. Nearly all the rates are of silanes and germanes, and none is of Mo, W, Ru, Rh or Ir, nor of an exchange between centres, a silylation, an addition to an oxo or a transfer of O."], "members": [{"member": "Ti(N(CH3)2)3Cp + Al(CH3)3 → Ti(N(CH3)2)2(CH3)Cp + Al(N(CH3)2)(CH3)2 (Cp is cyclopentadienyl, C5H5)", "note": "Its own record has doubts.", "ωB97M-V": -8.9, "PW6B95-D3(BJ)": -4.9, "PBE0-D3(BJ)": -2.6, "r²SCAN-D4": -0.2}, {"member": "Ti(N(CH3)2)3Cp + AlCl3 → Ti(N(CH3)2)2CpCl + Al(N(CH3)2)Cl2 (Cp is cyclopentadienyl, C5H5)", "note": "Its own record has doubts.", "ωB97M-V": -55.3, "PW6B95-D3(BJ)": -57.5, "PBE0-D3(BJ)": -56.2, "r²SCAN-D4": -54.3}, {"member": "Ti(N(CH3)2)3Cp + AlH3 → TiH(N(CH3)2)2Cp + AlH2(N(CH3)2) (Cp is cyclopentadienyl, C5H5)", "note": "Its own record has doubts.", "ωB97M-V": -29.9, "PW6B95-D3(BJ)": -25.0, "PBE0-D3(BJ)": -23.7, "r²SCAN-D4": -20.6}, {"member": "Ti(N(CH3)2)3Cp + BH3 → TiH(N(CH3)2)2Cp + BH2N(CH3)2 (Cp is cyclopentadienyl, C5H5)", "note": "Its own record has doubts.", "ωB97M-V": -99.2, "PW6B95-D3(BJ)": -97.5, "PBE0-D3(BJ)": -96.7, "r²SCAN-D4": -88.6}, {"member": "Ti(N(CH3)2)3Cp + CH3OH → Ti(N(CH3)2)2(CH3O)Cp + HN(CH3)2 (Cp is cyclopentadienyl, C5H5)", "ωB97M-V": -68.4, "PW6B95-D3(BJ)": -67.3, "PBE0-D3(BJ)": -66.2, "r²SCAN-D4": -71.5}, {"member": "Ti(N(CH3)2)3Cp + HCOOH → Ti(N(CH3)2)2(HCOO)Cp + HN(CH3)2 (Cp is cyclopentadienyl, C5H5)", "note": "Its own record has doubts.", "ωB97M-V": -78.1, "PW6B95-D3(BJ)": -78.8, "PBE0-D3(BJ)": -70.3, "r²SCAN-D4": -81.5}, {"member": "Ti(N(CH3)2)3Cp + HCl → Ti(N(CH3)2)2CpCl + HN(CH3)2 (Cp is cyclopentadienyl, C5H5)", "note": "Its own record has doubts.", "ωB97M-V": -105.6, "PW6B95-D3(BJ)": -109.1, "PBE0-D3(BJ)": -108.1, "r²SCAN-D4": -106.5}, {"member": "Ti(N(CH3)2)3Cp + HI → Ti(N(CH3)2)2CpI + HN(CH3)2 (Cp is cyclopentadienyl, C5H5)", "note": "Its own record has doubts.", "ωB97M-V": -102.0, "PW6B95-D3(BJ)": -110.0, "PBE0-D3(BJ)": -109.1, "r²SCAN-D4": -99.9}, {"member": "Ti(N(CH3)2)3Cp + N2H4 → Ti(N(CH3)2)2(NH2NH)Cp + HN(CH3)2 (Cp is cyclopentadienyl, C5H5)", "ωB97M-V": -9.2, "PW6B95-D3(BJ)": -10.6, "PBE0-D3(BJ)": -7.8, "r²SCAN-D4": -11.9}, {"member": "Ti(N(CH3)2)3Cp + Si2H6 → Ti(N(CH3)2)2(SiH3)Cp + SiH3N(CH3)2 (Cp is cyclopentadienyl, C5H5)", "ωB97M-V": 0.1, "PW6B95-D3(BJ)": 5.7, "PBE0-D3(BJ)": 9.4, "r²SCAN-D4": 20.9}, {"member": "Ti(N(CH3)2)3Cp + Si2H6 → TiH(N(CH3)2)2Cp + CH3N(CH3)SiH2SiH3 (Cp is cyclopentadienyl, C5H5)", "ωB97M-V": 27.4, "PW6B95-D3(BJ)": 34.7, "PBE0-D3(BJ)": 35.0, "r²SCAN-D4": 44.0}, {"member": "Ti(N(CH3)2)3Cp + SiH2Cl2 → Ti(N(CH3)2)2CpCl + SiH2ClN(CH3)2 (Cp is cyclopentadienyl, C5H5)", "ωB97M-V": -85.9, "PW6B95-D3(BJ)": -86.7, "PBE0-D3(BJ)": -85.9, "r²SCAN-D4": -83.8}, {"member": "Ti(N(CH3)2)3Cp + SiH4 → Ti(N(CH3)2)2(SiH3)Cp + HN(CH3)2 (Cp is cyclopentadienyl, C5H5)", "ωB97M-V": 53.4, "PW6B95-D3(BJ)": 50.4, "PBE0-D3(BJ)": 45.2, "r²SCAN-D4": 64.1}, {"member": "Ti(N(CH3)2)3Cp + Zn(C2H5)2 → Ti(N(CH3)2)2(C2H5)Cp + Zn(N(CH3)2)(C2H5) (Cp is cyclopentadienyl, C5H5)", "note": "Its own record has doubts.", "ωB97M-V": 52.2, "PW6B95-D3(BJ)": 56.1, "PBE0-D3(BJ)": 56.3, "r²SCAN-D4": 59.5}], "agreement": {"margin": 4.0, "all methods": {"on_each_member's_sign": {"agree": 12, "disagree": 0, "too_close_to_tell": 2}, "on_each_pair's_order": {"agree": 86, "disagree": 1, "too_close_to_tell": 4}}, "PW6B95-D3(BJ) against ωB97M-V": {"on_each_member's_sign": {"agree": 13, "disagree": 0, "too_close_to_tell": 1}, "on_each_pair's_order": {"agree": 87, "disagree": 0, "too_close_to_tell": 4}, "mean_difference": 0.636, "mean_absolute_difference_as_percent_of_the_mean_size": 6.2, "mean_absolute_difference_in_changes_between_members_as_percent_of_their_mean_size": 7.4}, "PBE0-D3(BJ) against ωB97M-V": {"on_each_member's_sign": {"agree": 12, "disagree": 0, "too_close_to_tell": 2}, "on_each_pair's_order": {"agree": 87, "disagree": 0, "too_close_to_tell": 4}, "mean_difference": 2.05, "mean_absolute_difference_as_percent_of_the_mean_size": 8.5, "mean_absolute_difference_in_changes_between_members_as_percent_of_their_mean_size": 9.5}, "r²SCAN-D4 against ωB97M-V": {"on_each_member's_sign": {"agree": 12, "disagree": 0, "too_close_to_tell": 2}, "on_each_pair's_order": {"agree": 86, "disagree": 0, "too_close_to_tell": 5}, "mean_difference": 5.65, "mean_absolute_difference_as_percent_of_the_mean_size": 12.8, "mean_absolute_difference_in_changes_between_members_as_percent_of_their_mean_size": 13.2}}}, {"quantity": "the enthalpy of the fastest path's highest saddle over the free reactants at 298 K, in kJ/mol", "methods_and_checks": ["Single points in def2-TZVPD in PySCF, on ωB97X-D3(BJ) structures (or in a few cases ωB97X-V's) that the learned potential OrbMol-v2 proposed, with harmonic thermal terms. Each is one reaction of free molecules in the gas, which was listed by rule, and the pair may react faster in another way. Against measurements on small molecules, ωB97M-V missed three of our five marks. Its reaction enthalpies are off by 7 kJ/mol on average (8%) in 27 cases with no transition metal, which passed, and by 20 (24%) in 14 with one, which missed. Its 16 rates of abstraction are off threefold on average, which passed. Its 12 other rates are off twentyfold, and their changes between like cases by 106%, which missed. The worst are its only two of transition metals: Ti(NMe2)4 with NH3 is ten million times too slow, for no known reason, and Fe(CO)4 with H2, which changes spin, 20,000 times too fast. Its 20 activation energies are off by 7 kJ/mol (42%), which missed. In that order CCSD(T), which lacks that Ti case, is off by 6%, 16%, elevenfold, eightfold and 21%. Four more cases have no calculated rate. Nearly all the rates are of silanes and germanes, and none is of Mo, W, Ru, Rh or Ir, nor of an exchange between centres, a silylation, an addition to an oxo or a transfer of O."], "members": [{"member": "Ti(N(CH3)2)3Cp + Al(CH3)3 → Ti(N(CH3)2)2(CH3)Cp + Al(N(CH3)2)(CH3)2 (Cp is cyclopentadienyl, C5H5)", "note": "Its own record has doubts.", "ωB97M-V": -8.4, "PW6B95-D3(BJ)": -18.8, "PBE0-D3(BJ)": -4.8, "r²SCAN-D4": -4.6}, {"member": "Ti(N(CH3)2)3Cp + AlCl3 → Ti(N(CH3)2)2CpCl + Al(N(CH3)2)Cl2 (Cp is cyclopentadienyl, C5H5)", "note": "Its own record has doubts.", "ωB97M-V": -130.2, "PW6B95-D3(BJ)": -137.8, "PBE0-D3(BJ)": -129.0, "r²SCAN-D4": -124.2}, {"member": "Ti(N(CH3)2)3Cp + AlH3 → TiH(N(CH3)2)2Cp + AlH2(N(CH3)2) (Cp is cyclopentadienyl, C5H5)", "note": "Its own record has doubts.", "ωB97M-V": -98.9, "PW6B95-D3(BJ)": -106.7, "PBE0-D3(BJ)": -104.0, "r²SCAN-D4": -103.0}, {"member": "Ti(N(CH3)2)3Cp + BH3 → TiH(N(CH3)2)2Cp + BH2N(CH3)2 (Cp is cyclopentadienyl, C5H5)", "note": "Its own record has doubts.", "ωB97M-V": -93.0, "PW6B95-D3(BJ)": -105.2, "PBE0-D3(BJ)": -107.4, "r²SCAN-D4": -102.7}, {"member": "Ti(N(CH3)2)3Cp + CH3OH → Ti(N(CH3)2)2(CH3O)Cp + HN(CH3)2 (Cp is cyclopentadienyl, C5H5)", "ωB97M-V": 14.7, "PW6B95-D3(BJ)": 14.0, "PBE0-D3(BJ)": 14.9, "r²SCAN-D4": 6.4}, {"member": "Ti(N(CH3)2)3Cp + HCOOH → Ti(N(CH3)2)2(HCOO)Cp + HN(CH3)2 (Cp is cyclopentadienyl, C5H5)", "note": "Its own record has doubts.", "ωB97M-V": -53.3, "PW6B95-D3(BJ)": -49.7, "PBE0-D3(BJ)": -54.7, "r²SCAN-D4": -56.4}, {"member": "Ti(N(CH3)2)3Cp + HI → Ti(N(CH3)2)2CpI + HN(CH3)2 (Cp is cyclopentadienyl, C5H5)", "note": "Its own record has doubts.", "ωB97M-V": -96.3, "PW6B95-D3(BJ)": -106.2, "PBE0-D3(BJ)": -99.5, "r²SCAN-D4": -89.7}, {"member": "Ti(N(CH3)2)3Cp + N2H4 → Ti(N(CH3)2)2(NH2NH)Cp + HN(CH3)2 (Cp is cyclopentadienyl, C5H5)", "ωB97M-V": 65.4, "PW6B95-D3(BJ)": 62.7, "PBE0-D3(BJ)": 61.6, "r²SCAN-D4": 52.9}, {"member": "Ti(N(CH3)2)3Cp + Si2H6 → Ti(N(CH3)2)2(SiH3)Cp + SiH3N(CH3)2 (Cp is cyclopentadienyl, C5H5)", "ωB97M-V": 114.7, "PW6B95-D3(BJ)": 92.4, "PBE0-D3(BJ)": 112.0, "r²SCAN-D4": 122.7}, {"member": "Ti(N(CH3)2)3Cp + Si2H6 → TiH(N(CH3)2)2Cp + CH3N(CH3)SiH2SiH3 (Cp is cyclopentadienyl, C5H5)", "ωB97M-V": 48.5, "PW6B95-D3(BJ)": 38.8, "PBE0-D3(BJ)": 45.4, "r²SCAN-D4": 52.6}, {"member": "Ti(N(CH3)2)3Cp + SiH2Cl2 → Ti(N(CH3)2)2CpCl + SiH2ClN(CH3)2 (Cp is cyclopentadienyl, C5H5)", "ωB97M-V": 19.4, "PW6B95-D3(BJ)": 10.4, "PBE0-D3(BJ)": 19.0, "r²SCAN-D4": 26.3}, {"member": "Ti(N(CH3)2)3Cp + SiH4 → Ti(N(CH3)2)2(SiH3)Cp + HN(CH3)2 (Cp is cyclopentadienyl, C5H5)", "ωB97M-V": 123.1, "PW6B95-D3(BJ)": 114.7, "PBE0-D3(BJ)": 105.5, "r²SCAN-D4": 114.9}, {"member": "Ti(N(CH3)2)3Cp + Zn(C2H5)2 → Ti(N(CH3)2)2(C2H5)Cp + Zn(N(CH3)2)(C2H5) (Cp is cyclopentadienyl, C5H5)", "note": "Its own record has doubts.", "ωB97M-V": 70.4, "PW6B95-D3(BJ)": 64.1, "PBE0-D3(BJ)": 74.1, "r²SCAN-D4": 72.1}], "agreement": {"margin": 4.0, "all methods": {"on_each_member's_sign": {"agree": 13, "disagree": 0}, "on_each_pair's_order": {"agree": 71, "disagree": 1, "too_close_to_tell": 6}}, "PW6B95-D3(BJ) against ωB97M-V": {"on_each_member's_sign": {"agree": 13, "disagree": 0}, "on_each_pair's_order": {"agree": 73, "disagree": 0, "too_close_to_tell": 5}, "mean_difference": -7.95, "mean_absolute_difference_as_percent_of_the_mean_size": 11.8, "mean_absolute_difference_in_changes_between_members_as_percent_of_their_mean_size": 6.6}, "PBE0-D3(BJ) against ωB97M-V": {"on_each_member's_sign": {"agree": 13, "disagree": 0}, "on_each_pair's_order": {"agree": 74, "disagree": 1, "too_close_to_tell": 3}, "mean_difference": -3.31, "mean_absolute_difference_as_percent_of_the_mean_size": 6.5, "mean_absolute_difference_in_changes_between_members_as_percent_of_their_mean_size": 6.6}, "r²SCAN-D4 against ωB97M-V": {"on_each_member's_sign": {"agree": 13, "disagree": 0}, "on_each_pair's_order": {"agree": 73, "disagree": 1, "too_close_to_tell": 4}, "mean_difference": -0.677, "mean_absolute_difference_as_percent_of_the_mean_size": 8.9, "mean_absolute_difference_in_changes_between_members_as_percent_of_their_mean_size": 8.4}}}]}